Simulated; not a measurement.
{"property": "how strain changes a point defect's energies", "host": "β-Ga2O3", "formula": "Ga2O3", "defect": "Hf on a site of Ga paired with an interstitial O", "symbol": "Hf_Ga–O_i", "method": "Plane-wave PAW DFT, in a supercell of 170 sites with one k-point away from Γ, Gaussian smearing of 0.01 eV and no symmetry, at 0 K and without vibrations, dispersion or spin–orbit coupling. Each charge starts from its own lowest site, structure and spin, which a search of many sites, rebonded shapes and random moves had found in r²SCAN and HSE06, without strain and with an older build. HSE06 relaxed the atoms to 0.005 eV/Å without strain, and to 0.01 at each strain of the series. DD-r²SCAN and r²SCAN each moved the atoms again, without strain. Each method has its own lattice and elastic constants, and its cutoff's middle is 510 eV in HSE06, 570 eV in DD-r²SCAN and 570 eV in r²SCAN. DD-r²SCAN is a dielectric-dependent global hybrid on r²SCAN, whose 26.5% of exact exchange is the inverse of r²SCAN's optical permittivity. G₀W₀ gives only the slope of the host's gap, on r²SCAN's orbitals and lattice and among 4×2×2 k-points, and warned that its gap or screening isn't converged. Each relaxed cell was searched for lower electronic states, with an open shell's net spin held. A strained one starts from the unstrained structure and magnetic order, so another form may come lower under strain. Dipoles come from the stress less the perfect supercell's, averaged over the defect's own symmetry. Charged formation energies have Kumagai and Oba's correction, with r²SCAN's static permittivity and its slope in the strain. Their dipoles take the band edge's own slope, in place of the program's estimated offset.", "known_error": "Against measurements, and as a share of their mean size, HSE06 missed the volumes of 12 dopants in Si, Ge, GaAs and diamond by 20% on average, the pressure shifts of 16 levels in Si, Ge, GaAs and InP by 19%, and the traceless dipoles of 6 defects in Si and diamond by 26%, with every clear sign right. Most of those levels' shifts are largely the band's own. No other host was checked, and so no oxide or nitride.", "definitions": "Strain and stress are positive in tension. The conventional cell's a lies along x and its b in the plane of x and y, and tensors are listed as xx, yy, zz, yz, xz and xy. The elastic dipole is minus the formation energy's slope in the strain, with the atoms' chemical potentials fixed. The relaxation volume is that energy's slope in the pressure, where 1 Å³ is 6.24 meV/GPa. It's the crystal's change of volume at a fixed number of sites. An atom's listed neighbours are only its nearest, and may leave out bonds that are over about a tenth longer. A charged defect's values depend on where its electrons go, and have the Fermi level tied to the valence band's top unless they name the conduction band. Where a strain splits either edge, dipoles and slopes take its mean, while the series takes the highest valence state and the lowest conduction one. Under biaxial strain the crystal is a film on the named plane with a free face, and under uniaxial stress a bar along the named direction with free sides, both by linear elasticity. The values hold only for the printed form and its copies under the host's symmetry. Any form on an unlike site or along an unlike bond wasn't strained, though it can lie close in energy and have slopes of the other sign.", "notes": ["At the charge +2: In the search this pair lay above its separated parts at every Fermi level, so it isn't bound, and would last only while they can't move.", "All the methods share a supercell and k-point that needn't have the host's symmetry. Where an unpaired electron has nearly equal orbitals to choose from, that can pick one or turn the dipole.", "At a biaxial strain of -2% in HSE06, the charge -1 may have changed its form, as an atom moved 0.51 Å."], "host_crystal": {"space_group": "C2/m", "a_b_c_Å": {"HSE06": [12.279, 3.042, 5.808], "DD-r²SCAN": [12.163, 3.017, 5.77], "r²SCAN": [12.256, 3.04, 5.809]}, "β_in_HSE06_degrees": 103.8, "volume_per_atom_Å3": {"HSE06": 10.53, "DD-r²SCAN": 10.28, "r²SCAN": 10.51}, "bulk_modulus_GPa": {"HSE06": 181, "DD-r²SCAN": 197, "r²SCAN": 181}, "elastic_constants_in_HSE06_GPa": {"C11": 246, "C12": 127, "C13": 135, "C15": -19, "C22": 357, "C23": 81, "C25": 14, "C33": 358, "C35": 8, "C44": 52, "C46": 18, "C55": 76, "C66": 99}, "band_gap_eV": {"HSE06": 4.19, "DD-r²SCAN": 5.74, "r²SCAN": 3.02}, "gap_under_pressure_meV_per_GPa": {"HSE06": 46.3, "DD-r²SCAN": 44.7, "r²SCAN": 45.0, "G₀W₀": 53.8}, "dipole_to_add_per_unit_charge_for_the_conduction_band_in_HSE06_eV": [8.4, 7.8, 9.0, 0.0, -0.6, 0.0]}, "states": [{"charge": 2, "net_spin_μB": 1, "structure_in_HSE06": {"point_group_within_0.04_Å": "m", "in_words": "One Hf has 6 O at 2.03 to 2.19 Å and 1 O at 2.36 Å, and lies on a site of Ga, which in the perfect crystal has 6 neighbours at a mean 2.00 Å. One O lies between the sites, with 1 O at 1.31 Å. The host's other largest moves are Ga by 0.47 Å. The largest moments, in μB, are 0.56 on O and 0.26 on O.", "nearest_atoms_Å": ["Hf -0.71 0.00 0.93", "O 0.73 0.00 -0.93", "O 2.04 0.00 -1.07", "O -0.58 1.72 -0.15", "O -0.58 -1.72 -0.15", "O -2.75 -0.01 0.72", "O 1.21 0.00 1.79", "O -0.92 -1.52 2.49", "O -0.92 1.52 2.49", "Ga 2.75 0.00 0.82"]}, "Bader_charges_and_volumes_in_HSE06": "Hf +2.79 e and 9.5 Å³; O -0.32 e and 9.3 Å³; the perfect host's Ga +2.01 e and 7.7 Å³; the perfect host's O -1.34 e and 12.4 Å³", "elastic_dipole_eV": {"HSE06": [14.2, 22.2, 18.4, 0.0, 1.3, 0.0], "DD-r²SCAN": [15.8, 24.0, 19.3, 0.0, 1.4, 0.0], "r²SCAN": [13.1, 21.3, 17.6, 0.0, 1.0, 0.0]}, "relaxation_volume_Å3": {"HSE06": 15.7, "DD-r²SCAN": 15.5, "r²SCAN": 14.8}, "relaxation_volume_with_the_Fermi_level_at_the_conduction_band_Å3": {"HSE06": 30.5, "DD-r²SCAN": 29.8, "r²SCAN": 29.2}, "slopes_of_the_formation_energy": {"meV_per_%_of_biaxial_strain": {"(0 0 1)": {"HSE06": -254, "DD-r²SCAN": -278, "r²SCAN": -236}}, "meV_per_%_of_strain_under_uniaxial_stress": {"[1 0 0]": {"HSE06": -22, "DD-r²SCAN": -31, "r²SCAN": -15}}}}, {"charge": 1, "net_spin_μB": 0, "structure_in_HSE06": {"point_group_within_0.1_Å": "1", "in_words": "One Hf has 7 O at 2.03 to 2.18 Å, and lies on a site of Ga, which in the perfect crystal has 6 neighbours at a mean 2.00 Å. One O has 1 O at 1.47 Å, 2 Ga at 1.94 to 2.07 Å and 1 Hf at 2.13 Å, and lies 0.59 Å from a site of O, which in the perfect crystal has 3 neighbours at a mean 1.91 Å. One O lies between the sites, with 1 O at 1.47 Å, 1 Ga at 2.04 Å and 1 Hf at 2.11 Å.", "nearest_atoms_Å": ["Hf -0.28 -0.95 0.88", "O -0.46 0.86 -0.22", "O 0.71 0.09 -0.66", "Ga -0.35 2.30 1.08", "O 0.03 -2.59 -0.27", "Ga -0.45 0.58 -2.27", "O -2.31 -0.95 0.59", "O 1.69 -0.97 1.64", "O -0.45 -2.47 2.36", "O -0.44 0.61 2.40"]}, "Bader_charges_and_volumes_in_HSE06": "Hf +2.77 e and 9.4 Å³; O -0.79 e and 9.5 Å³; O -0.68 e and 10.4 Å³", "elastic_dipole_eV": {"HSE06": [14.4, 18.4, 18.6, 1.1, -1.6, -0.8], "DD-r²SCAN": [15.8, 20.2, 19.8, 1.1, -1.7, -1.1], "r²SCAN": [13.9, 18.3, 18.1, 1.0, -1.6, -0.8]}, "relaxation_volume_Å3": {"HSE06": 14.8, "DD-r²SCAN": 14.7, "r²SCAN": 14.4}, "relaxation_volume_with_the_Fermi_level_at_the_conduction_band_Å3": {"HSE06": 22.2, "DD-r²SCAN": 21.8, "r²SCAN": 21.6}, "slopes_of_the_formation_energy": {"meV_per_%_of_biaxial_strain": {"(0 0 1)": {"HSE06": -213, "DD-r²SCAN": -233, "r²SCAN": -205}}, "meV_per_%_of_strain_under_uniaxial_stress": {"[1 0 0]": {"HSE06": -25, "DD-r²SCAN": -29, "r²SCAN": -21}}}}, {"charge": -1, "net_spin_μB": 0, "structure_in_HSE06": {"point_group_within_0.1_Å": "m", "in_words": "One Hf has 5 O at 2.03 to 2.09 Å and 2 O at 2.31 to 2.32 Å, and lies 0.28 Å from a site of Ga, which in the perfect crystal has 6 neighbours at a mean 2.00 Å. One O has 3 Ga at 1.81 to 1.91 Å, and lies 0.53 Å from a site of O, which in the perfect crystal has 3 neighbours at a mean 1.91 Å. One O lies between the sites, with 2 Ga at 1.90 Å and 1 Hf at 2.03 Å. The host's other largest moves are O by 0.42 Å and O by 0.42 Å.", "nearest_atoms_Å": ["Hf -1.32 0.00 1.36", "O 1.88 0.00 -0.85", "O -0.52 0.00 -0.51", "Ga 1.93 0.00 0.97", "Ga -1.48 1.44 -1.32", "Ga -1.47 -1.43 -1.31", "Ga 1.75 1.53 -1.97", "Ga 1.74 -1.53 -1.97", "O -1.32 1.87 0.52", "O -1.31 -1.87 0.53", "O -3.41 0.00 1.23", "O 0.57 0.00 2.26", "O -1.56 1.54 3.06", "O -1.56 -1.55 3.07"]}, "Bader_charges_and_volumes_in_HSE06": "Hf +2.72 e and 9.6 Å³; O -1.32 e and 11.3 Å³; O -1.32 e and 11.0 Å³", "elastic_dipole_eV": {"HSE06": [19.5, 23.5, 20.1, 0.0, -3.0, 0.0], "DD-r²SCAN": [20.8, 25.2, 21.6, 0.0, -3.6, 0.0], "r²SCAN": [19.6, 23.7, 20.2, 0.0, -3.0, 0.0]}, "relaxation_volume_Å3": {"HSE06": 18.4, "DD-r²SCAN": 18.0, "r²SCAN": 18.4}, "relaxation_volume_with_the_Fermi_level_at_the_conduction_band_Å3": {"HSE06": 11.0, "DD-r²SCAN": 10.8, "r²SCAN": 11.2}, "slopes_of_the_formation_energy": {"meV_per_%_of_biaxial_strain": {"(0 0 1)": {"HSE06": -304, "DD-r²SCAN": -318, "r²SCAN": -301}}, "meV_per_%_of_strain_under_uniaxial_stress": {"[1 0 0]": {"HSE06": -52, "DD-r²SCAN": -53, "r²SCAN": -50}}}}], "levels": [{"transition": "(+2/+1)", "above_the_valence_band_eV": {"HSE06": 0.9, "DD-r²SCAN": 1.52, "r²SCAN": 0.02}, "growth_of_its_distance_from_the_valence_band_meV_per_GPa": {"HSE06": -6, "DD-r²SCAN": -5, "r²SCAN": -3}, "growth_of_its_distance_from_the_conduction_band_meV_per_GPa": {"HSE06": 52, "DD-r²SCAN": 50, "r²SCAN": 48}}, {"transition": "(+1/-1)", "above_the_valence_band_eV": {"HSE06": 2.43, "DD-r²SCAN": 3.12, "r²SCAN": 1.53}, "growth_of_its_distance_from_the_valence_band_meV_per_GPa": {"HSE06": 11, "DD-r²SCAN": 10, "r²SCAN": 13}, "growth_of_its_distance_from_the_conduction_band_meV_per_GPa": {"HSE06": 35, "DD-r²SCAN": 34, "r²SCAN": 32}}], "agreement_of_the_methods": "Each of the defect's volumes and slopes has 3 methods. Of the 16 that aren't close to zero, they agree on every sign, and their range is a median 7% of the largest size. They agree on the order of the charges' volumes.", "series_in_HSE06": {"hydrostatic_pressure": {"volume_change_%": [-1.5, 0.0, 1.5], "pressure_GPa": [2.8, 0.0, -2.63], "band_gap_eV": [4.316, 4.19, 4.065], "charge_+2": {"change_in_formation_energy_meV": [269, 0, -262], "the_same_at_the_conduction_band_meV": [521, 0, -512], "mean_distance_from_Hf_to_its_6_nearest_O_Å": [2.092, 2.098, 2.105], "mean_distance_from_O_to_its_1_nearest_O_Å": [1.309, 1.309, 1.309]}, "charge_+1": {"change_in_formation_energy_meV": [256, 0, -246], "the_same_at_the_conduction_band_meV": [381, 0, -371], "mean_distance_from_Hf_to_its_7_nearest_O_Å": [2.099, 2.105, 2.112], "mean_distance_from_O_to_its_1_nearest_O_Å": [1.472, 1.472, 1.471]}, "charge_-1": {"change_in_formation_energy_meV": [314, 0, -306], "mean_distance_from_Hf_to_its_5_nearest_O_Å": [2.057, 2.063, 2.068], "mean_distance_from_O_to_its_3_nearest_Ga_Å": [1.87, 1.876, 1.883], "mean_distance_from_O_to_its_2_nearest_Ga_Å": [1.905, 1.901, 1.899]}, "(+2/+1)_above_the_valence_band_eV": [0.883, 0.897, 0.913], "(+1/-1)_above_the_valence_band_eV": [2.461, 2.432, 2.402]}, "biaxial_strain_on_(0 0 1)": {"strain_%": [-2.0, -1.0, 0.0, 1.0, 2.0], "stress_GPa": [-7.17, -3.62, 0.0, 3.62, 7.17], "volume_change_per_unit_strain": 1.39, "band_gap_eV": [4.386, 4.293, 4.19, 4.038, 3.861], "rise_of_the_valence_top_beyond_its_mean_slope_meV": [-2, -1, 0, 41, 98], "charge_+2": {"change_in_formation_energy_meV": [525, 258, 0, -167, -290], "the_same_at_the_conduction_band_meV": [917, 463, 0, -471, -948], "mean_distance_from_Hf_to_its_6_nearest_O_Å": [2.084, 2.091, 2.098, 2.105, 2.112], "mean_distance_from_O_to_its_1_nearest_O_Å": [1.309, 1.309, 1.309, 1.309, 1.308]}, "charge_+1": {"change_in_formation_energy_meV": [446, 218, 0, -166, -308], "the_same_at_the_conduction_band_meV": [642, 321, 0, -319, -637], "mean_distance_from_Hf_to_its_7_nearest_O_Å": [2.094, 2.099, 2.105, 2.111, 2.118], "mean_distance_from_O_to_its_1_nearest_O_Å": [1.466, 1.469, 1.472, 1.474, 1.474]}, "charge_-1": {"change_in_formation_energy_meV": [556, 304, 0, -343, -699], "mean_distance_from_Hf_to_its_5_nearest_O_Å": [2.06, 2.058, 2.063, 2.069, 2.076], "mean_distance_from_O_to_its_3_nearest_Ga_Å": [1.88, 1.871, 1.876, 1.881, 1.887], "mean_distance_from_O_to_its_2_nearest_Ga_Å": [2.093, 1.905, 1.901, 1.901, 1.903]}, "(+2/+1)_above_the_valence_band_eV": [0.818, 0.857, 0.897, 0.897, 0.879], "(+1/-1)_above_the_valence_band_eV": [2.487, 2.475, 2.432, 2.343, 2.236]}, "uniaxial_stress_along_[1 0 0]": {"strain_%": [-1.0, 0.0, 1.0], "stress_GPa": [-1.6, 0.0, 1.59], "volume_change_per_unit_strain": 0.39, "band_gap_eV": [4.221, 4.19, 4.157], "charge_+2": {"change_in_formation_energy_meV": [20, 0, -14], "the_same_at_the_conduction_band_meV": [82, 0, -81], "mean_distance_from_Hf_to_its_6_nearest_O_Å": [2.097, 2.098, 2.099], "mean_distance_from_O_to_its_1_nearest_O_Å": [1.309, 1.309, 1.31]}, "charge_+1": {"change_in_formation_energy_meV": [26, 0, -21], "the_same_at_the_conduction_band_meV": [57, 0, -54], "mean_distance_from_Hf_to_its_7_nearest_O_Å": [2.104, 2.105, 2.106], "mean_distance_from_O_to_its_1_nearest_O_Å": [1.471, 1.472, 1.472]}, "charge_-1": {"change_in_formation_energy_meV": [51, 0, -54], "mean_distance_from_Hf_to_its_5_nearest_O_Å": [2.061, 2.063, 2.065], "mean_distance_from_O_to_its_3_nearest_Ga_Å": [1.879, 1.876, 1.874], "mean_distance_from_O_to_its_2_nearest_Ga_Å": [1.912, 1.901, 1.895]}, "(+2/+1)_above_the_valence_band_eV": [0.903, 0.897, 0.89], "(+1/-1)_above_the_valence_band_eV": [2.444, 2.432, 2.415]}}, "run_times": ["HSE06 relaxation and search for lower states of the perfect supercell, in the DFT code (170 atoms): 29 s on one H200.", "HSE06 relaxation and search for lower states, in the DFT code, 3 runs (171 atoms): 32 to 34 s each on one H100.", "HSE06 relaxations and searches for lower states under strain of the perfect supercell, in the DFT code, 2 runs (170 atoms): 53 to 57 s each on one H200.", "HSE06 relaxations and searches for lower states under strain of the perfect supercell, in the DFT code (170 atoms): 91 s on one H100.", "HSE06 relaxations and searches for lower states under strain, in the DFT code, 3 runs (171 atoms): 205 to 220 s each on one H100.", "DD-r²SCAN relaxation and search for lower states of the perfect supercell, in the DFT code (170 atoms): 42 s on one H200.", "DD-r²SCAN relaxation and search for lower states, in the DFT code, 3 runs (171 atoms): 44 to 49 s each on one H100.", "r²SCAN relaxation and search for lower states of the perfect supercell, in the DFT code (170 atoms): 139 s on 8 vCPUs (AMD EPYC).", "r²SCAN relaxation and search for lower states, in the DFT code, 3 runs (171 atoms): 268 to 369 s each on 8 vCPUs (AMD EPYC 9755)."]}